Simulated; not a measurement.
{"material": "amorphous Ge₃₇Si₈Se₅₅", "family": "chalcogenide glasses", "design": {"Ge": 37, "As": 0, "Sb": 0, "Si": 8, "Ga": 0, "chalcogens": {"Se": 100}}, "nominal_atomic_percent": {"Ge": 37, "Si": 8, "Se": 55.0}, "method": "One small cell of this glass, which a learned potential quenched from the melt. r²SCAN-D3 in the DFT code relaxed the atoms without spin, in a cell whose volume the potential had set, and HSE06 was run on the result. A gap lies between a cell's highest filled and lowest empty levels at Γ. The gap without tail states leaves about four orbitals per hundred atoms out of each band. The formation energy is from the elements' crystals, with no correction. The quench is many orders of magnitude faster than any real melt's, and the glass has no hydrogen or pores, so a deposited film may be denser or lighter. This composition may crystallise or unmix when it is really melted. In tests r²SCAN-D3 lowered the potential's resting cells by 20 to 75 meV/atom, so the potential's structures are approximate.", "check_against_measurements": "None of these values has been checked against measurements.", "atoms_in_the_cell": {"Ge": 30, "Se": 45, "Si": 7}, "shows_crystalline_order": false, "formation_energy_ev_per_atom": -0.191, "r2scan_gap_ev": 0.813, "r2scan_gap_without_tail_states_ev": 1.614, "hse06_gap_ev": 1.152, "hse06_gap_without_tail_states_ev": 2.014, "relaxation": {"converged": true, "steps": 10, "energy_change_ev": -1.948, "largest_force_left_ev_per_angstrom": 0.051}, "structure_from_the_learned_potential": {"cubic_cell_side_angstrom": 13.176, "positions_angstrom": {"Ge": [[0.172, 1.285, 11.825], [10.382, 12.574, 2.086], [4.134, 8.487, 6.146], [1.656, 3.55, 6.649], [12.662, 9.056, 2.754], [1.395, 11.72, 1.57], [10.574, 4.752, 5.641], [9.325, 8.994, 1.469], [4.684, 3.419, 0.089], [7.895, 12.421, 12.765], [4.829, 1.013, 10.417], [8.193, 2.927, 0.134], [6.848, 0.606, 1.959], [10.915, 6.6, 12.93], [4.829, 0.466, 5.867], [11.174, 2.325, 12.727], [7.753, 0.011, 8.429], [7.737, 2.581, 8.051], [11.405, 7.86, 8.179], [6.989, 8.288, 12.19], [9.259, 6.648, 7.641], [7.159, 11.409, 4.278], [12.404, 2.575, 2.34], [5.716, 7.213, 7.666], [1.929, 8.545, 13.078], [1.856, 0.789, 0.402], [12.005, 1.125, 5.772], [0.221, 7.497, 10.743], [11.257, 4.219, 9.499], [5.494, 5.409, 9.68]], "Se": [[5.064, 9.046, 10.783], [1.449, 10.58, 3.854], [9.781, 1.778, 10.6], [5.127, 12.74, 3.472], [6.399, 3.071, 1.994], [12.954, 10.199, 0.508], [5.41, 6.918, 0.42], [6.615, 12.333, 10.467], [10.045, 2.795, 7.127], [4.369, 3.637, 8.299], [10.404, 10.381, 3.328], [6.443, 11.915, 6.748], [4.243, 0.853, 12.97], [3.457, 10.41, 0.841], [9.157, 3.94, 3.76], [1.301, 0.937, 6.819], [12.987, 6.043, 8.571], [4.915, 8.802, 3.87], [1.398, 2.626, 10.229], [8.647, 5.434, 0.3], [3.05, 10.496, 6.852], [6.67, 2.294, 5.693], [12.735, 3.393, 4.892], [12.515, 9.476, 6.763], [7.158, 10.258, 0.794], [6.228, 5.818, 5.714], [3.148, 12.5, 9.56], [1.651, 2.675, 1.814], [8.281, 7.529, 3.194], [8.646, 0.339, 3.717], [10.054, 11.499, 11.941], [6.473, 3.41, 11.503], [9.869, 12.065, 8.211], [9.174, 5.539, 9.777], [1.794, 9.099, 9.677], [3.323, 3.479, 4.799], [12.898, 12.563, 10.245], [2.16, 7.135, 6.245], [7.701, 8.493, 7.937], [1.915, 7.345, 2.069], [12.08, 4.52, 12.015], [11.35, 8.841, 10.338], [12.474, 0.225, 3.276], [11.663, 6.131, 2.117], [3.282, 5.699, 10.8]], "Si": [[10.558, 12.865, 10.194], [5.083, 3.909, 6.16], [3.921, 7.509, 12.006], [1.453, 8.964, 7.442], [2.98, 9.223, 2.782], [9.445, 5.749, 2.448], [1.401, 0.664, 9.096]]}}, "structure_relaxed_by_dft": {"cubic_cell_side_angstrom": 13.176, "positions_angstrom": {"Ge": [[0.113, 1.158, 11.844], [10.206, 12.803, 2.043], [4.252, 8.484, 6.159], [1.555, 3.587, 6.811], [12.693, 9.002, 2.774], [1.511, 11.636, 1.446], [10.215, 4.522, 5.857], [9.336, 9.152, 1.385], [4.644, 3.358, 0.16], [8.16, 12.69, 12.649], [4.797, 1.02, 10.468], [8.074, 3.027, 0.451], [6.698, 0.698, 2.092], [10.84, 6.529, 12.795], [4.675, 0.203, 6.01], [11.13, 2.234, 12.843], [7.677, 13.102, 8.372], [7.509, 2.5, 8.085], [11.565, 7.728, 8.148], [7.034, 8.643, 12.273], [9.553, 6.484, 7.57], [7.182, 11.42, 4.23], [12.337, 2.773, 2.283], [5.783, 7.088, 7.63], [2.089, 8.492, 0.024], [1.862, 0.737, 0.356], [11.817, 1.217, 5.69], [0.207, 7.672, 10.759], [11.475, 4.028, 9.517], [5.398, 5.302, 9.686]], "Se": [[5.121, 9.177, 10.721], [1.661, 10.937, 3.762], [9.904, 1.67, 10.689], [5.034, 12.703, 3.556], [6.187, 3.191, 2.202], [0.026, 9.971, 0.332], [5.442, 7.231, 0.476], [6.614, 12.314, 10.44], [9.82, 2.502, 7.077], [4.086, 3.637, 8.314], [10.561, 10.544, 3.077], [6.462, 11.684, 6.776], [4.22, 0.746, 13.056], [3.618, 10.431, 0.863], [9.092, 4.181, 3.759], [1.161, 0.94, 6.838], [13.129, 6.019, 8.825], [5.062, 8.856, 3.906], [1.379, 2.531, 10.295], [8.605, 5.59, 0.434], [2.933, 10.46, 6.641], [6.39, 2.1, 5.83], [12.473, 3.646, 5.064], [12.519, 9.189, 6.512], [7.287, 10.647, 0.846], [6.23, 5.57, 5.768], [3.221, 12.496, 9.468], [1.604, 2.682, 1.65], [8.37, 7.844, 3.341], [8.569, 0.402, 3.834], [10.186, 11.406, 11.939], [6.558, 3.204, 11.709], [9.882, 12.087, 8.178], [9.236, 5.275, 9.542], [1.769, 9.126, 9.545], [3.095, 3.439, 4.849], [13.012, 12.42, 10.227], [2.323, 7.01, 6.256], [7.964, 8.201, 7.332], [2.082, 7.427, 2.234], [12.021, 4.399, 12.019], [11.241, 8.834, 10.171], [12.358, 0.422, 3.041], [11.693, 6.436, 2.094], [3.244, 5.784, 10.843]], "Si": [[10.639, 12.748, 10.208], [4.875, 3.815, 6.187], [4.122, 7.561, 11.887], [1.469, 8.854, 7.319], [3.138, 9.359, 2.881], [9.448, 6.076, 2.548], [1.452, 0.617, 9.064]]}}, "run_times": ["a learned potential's quench at 0.5 K/ps in LAMMPS, 4 melts to a run, 4 runs (400 atoms): 4,541 to 6,387 s each on 4 vCPUs (AMD EPYC, Intel Xeon).", "a learned potential's quench of 6 small cells in LAMMPS (78 atoms): 339 s on 4 vCPUs (Intel Xeon).", "r²SCAN-D3 relaxation, 6 runs (78 to 82 atoms): 79 to 149 s each on 16 vCPUs (AMD EPYC).", "r²SCAN-D3 single point, 6 runs (78 to 82 atoms): 10 to 35 s each on 16 vCPUs (AMD EPYC, Intel Xeon).", "HSE06 single point, 6 runs (78 to 82 atoms): 24 to 70 s each on 16 vCPUs (AMD EPYC, Intel Xeon)."]}